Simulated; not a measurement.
{"material": "R-3 MgTiO₃(0001) on P6₃/mmc K₃As(0001)", "family": "junctions of semiconductors and insulators", "design": {"substrate": "K3As", "film": "MgTiO3", "fit": 1}, "method": "One abrupt interface between two stoichiometric slabs in vacuum, at 0 K, with the film strained to the substrate. Indices are on the axes of each space group's standard setting. Each crystal was relaxed beforehand in r²SCAN+rVV10 in VASP. The learned potential PET-MAD ranked its faces and endings, and with D3 chose the arrangement, and but for magnetic metals and some other magnets set the film's thinning and inner displacements and each slab's far face, which DFT holds as they are. r²SCAN+rVV10 in our DFT code (PAW, 480 eV, dipole correction) relaxed up to 6 Å on each side of the interface, and the same atoms of each slab alone, for up to three pairs of endings. The values are those of the pair with the highest work of separation less the cost of its two cuts, which is the potential's less what the bare slabs gain in DFT. Band edges are those of the unstrained bulk crystals in HSE06, plus any spin–orbit shift from r²SCAN in VASP, lined up by the atoms' potentials in each slab's middle, and followed to the interface along any field there.", "check_against_measurements": {"summary": "The valence offsets were compared with published measurements on 103 pairs, whatever face was measured, and the conduction offsets on 40, many of them derived from measured gaps. They were 0.91 and 0.93 eV off (root mean square). Half of the valence offsets were within 0.38 eV, but 19 missed by over 1 eV, and the worst by 3.9 eV. Sorted afterwards, those with a face that is said to be made neutral by a partly filled plane, or with a warning of a field, did no better than predicting no change, and those with a gap of over 6 eV were about 1.2 eV off. The work and the dipole are unchecked. About a fifth of the library was added after this comparison: most of its magnets, ordered alloys and semimetals, every crystal of over 24 atoms, and those with Pr, Nd or a noble gas.", "properties": {"valence offset": {"bar": "missed, with a mean error in a change of 0.92 eV, against a bar of 0.35 and 1.76 for predicting no change", "least_change_taken_as_resolved": "0.95 eV"}, "conduction offset": {"bar": "missed, with a mean error in a change of 0.70 eV, against a bar of 0.35 and 1.42 for predicting no change", "least_change_taken_as_resolved": "0.95 eV"}}}, "known_limit": "Our DFT code often warns that a k-mesh, which is shifted off Γ, lacks the crystal's symmetry. For 107 bulk crystals with that warning, the HSE06 gaps were within 0.1 eV of VASP's. Its effect on the slabs is untested.", "warnings": ["Nothing tests how far the two crystals would react in time, or whether this interface could be grown. Other faces, endings or oxygen contents can give very different values."], "caution": "Some of these results are doubtful; see the notes after them.", "substrate": {"formula": "K3As", "space_group": "P6_3/mmc", "lattice_lengths_A": [5.755, 5.755, 10.17], "face": "(0001)", "cells_in_the_ending": 1, "outer_planes_before_relaxing": "K, KAs at 1.7 Å", "on_the_relaxed_bare_face": "each element's outermost atom lies at a depth of 0.0 Å for K and 1.8 Å for As", "hse06_gap_eV": 0.73, "r2scan_rvv10_gap_without_spin_orbit_coupling_eV": 0.5, "spin_orbit_coupling_included": true, "bare_ionisation_energy_eV": 2.41, "bare_electron_affinity_eV": 1.68}, "film": {"formula": "MgTiO3", "space_group": "R-3", "lattice_lengths_A": [5.045, 5.045, 13.805], "face": "(0001)", "cells_in_the_ending": 1, "outer_planes_before_relaxing": "Mg, O₃ at 0.9 Å, Ti at 1.7 Å, Ti at 2.3 Å", "on_the_relaxed_bare_face": "each element's outermost atom lies at a depth of 0.0 Å for Mg, 0.3 Å for O and 1.2 Å for Ti", "note": "The lattice lengths are the unstrained crystal's, and the bare levels the strained film's.", "hse06_gap_eV": 5.27, "r2scan_rvv10_gap_without_spin_orbit_coupling_eV": 4.02, "spin_orbit_coupling_included": false, "bare_ionisation_energy_eV": 6.57, "bare_electron_affinity_eV": 1.31}, "fit": "4 cells of MgTiO₃(0001) on 3 of K₃As(0001), with [11-20] along [1-100], in 86.0 Å² and 220 atoms; the film is strained by −1.2% and −1.2% in the plane and +0.9% along its normal", "values": {"valence_offset_eV": -4.09, "conduction_offset_eV": 0.45, "work_of_separation_J_per_m2": 0.98, "shortest_distance_across_A": 2.43, "interface_dipole_eV": 0.07, "alignment": "straddling (type I), with the lower conduction edge in K₃As and the higher valence edge in K₃As"}, "standard_errors": {}, "definitions": {"valence_offset_eV": "The film's valence edge less the substrate's.", "conduction_offset_eV": "The film's conduction edge less the substrate's.", "work_of_separation_J_per_m2": "The energy to part the interface into two relaxed slabs, with the film still strained.", "shortest_distance_across_A": "The shortest distance between an atom of the substrate and one of the film.", "interface_dipole_eV": "How far joining raises the film's levels against the substrate's, from where a common vacuum level puts them."}, "search": ["the learned potential PET-MAD, with D3's dispersion, relaxed 32 placings, and has a work of separation of 1.13 J/m² for this one", "K₃As ends, before relaxing and in one cell of its face, in K, KAs at 1.7 Å", "MgTiO₃ ends, before relaxing and in one cell of its face, in Mg, O₃ at 0.9 Å, Ti at 1.7 Å, Ti at 2.3 Å"], "other_endings": [], "bonding": "shortest distance across 2.43 Å (O–K, the film's atom first); contacts within 1.17 times their covalent radii and 0.7 Å of both atoms' shortest: O–K 12.8 per nm² at 2.43–3.05 Å, Mg–As 2.3 per nm² at 2.68–2.72 Å, Mg–K 1.2 per nm² at 3.27 Å", "structure": {"cell_A": [[0.0, 9.968, 0.0], [-8.632, -4.984, 0.0], [0.0, 0.0, 56.0]], "symbols": "K K As K K K As K K K As K K K As K K K As K K K As K K K As K K K As K K K As K K K As K K K As K K K As K K K As K K K As K K K As K Mg O O O Ti Ti O O O Mg Mg O O O Ti Ti O O O Mg Mg O O O Ti Ti O O O Mg Mg O O O Ti Ti O O O Mg Mg O O O Ti Ti O O O Mg Mg O O O Ti Ti O O O Mg Mg O O O Ti Ti O O O Mg Mg O O O Ti Ti O O O Mg Mg O O O Ti Ti O O O Mg Mg O O O Ti Ti O O O Mg Mg O O O Ti Ti O O O Mg Mg O O O Ti Ti O O O Mg Mg O O O Ti Ti O O O Mg Mg O O O Ti Ti O O O Mg Mg O O O Ti Ti O O O Mg Mg O O O Ti Ti O O O Mg", "substrate_atoms": 60, "positions_from_the_learned_potential_A": [[-5.75, 3.33, 6.74], [-5.75, 0.0, 8.5], [-2.88, 1.65, 8.49], [-5.76, 3.32, 10.24], [-2.88, 1.66, 11.92], [-5.75, 0.0, 13.63], [-5.75, 3.32, 13.63], [-2.88, 1.66, 15.34], [-5.75, 3.32, 17.01], [-5.75, 0.0, 18.72], [-2.88, 1.66, 18.72], [-5.75, 3.32, 20.42], [-2.88, 1.66, 22.09], [-5.75, 0.0, 23.8], [-5.75, 3.32, 23.8], [-2.88, 1.66, 25.51], [-5.37, 3.32, 27.4], [-5.34, -0.18, 29.98], [-2.87, 2.14, 29.14], [-6.55, 3.83, 30.49], [-8.63, -1.66, 6.74], [-8.63, 4.98, 8.5], [-5.76, 6.64, 8.49], [-0.0, 3.32, 10.24], [-5.75, -3.32, 11.92], [0.0, 0.0, 13.63], [-8.63, -1.66, 13.63], [-5.75, -3.32, 15.34], [-8.63, -1.66, 17.01], [0.0, 0.0, 18.72], [-5.75, -3.32, 18.72], [-8.63, -1.66, 20.42], [-5.75, -3.32, 22.09], [0.0, 0.0, 23.8], [-8.63, -1.66, 23.8], [-5.75, -3.32, 25.51], [-0.04, 3.7, 27.44], [-8.63, -4.98, 27.66], [-5.94, 6.54, 28.54], [-8.2, -2.55, 30.55], [-2.87, -1.66, 6.74], [-2.87, 4.98, 8.5], [-0.01, 6.64, 8.49], [-2.88, -1.66, 10.24], [-8.63, 1.66, 11.92], [-2.88, 4.98, 13.63], [-2.88, 8.31, 13.63], [-8.63, 1.66, 15.34], [-2.88, 8.31, 17.01], [-2.88, 4.98, 18.72], [-8.63, 1.66, 18.72], [-2.88, 8.31, 20.42], [-8.63, 1.66, 22.09], [-2.88, 4.98, 23.8], [-2.88, 8.31, 23.8], [-8.63, 1.66, 25.51], [-3.13, 7.84, 27.39], [-2.83, 5.6, 30.26], [-8.46, 1.58, 29.08], [-1.5, -0.44, 30.57], [-3.82, -1.96, 49.26], [-1.07, -0.44, 48.87], [-8.18, 2.37, 48.87], [-2.19, 7.13, 48.87], [-2.38, 0.53, 48.03], [-0.94, 8.0, 47.53], [-2.31, -1.02, 46.65], [-3.75, 1.24, 46.65], [-1.07, 1.36, 46.65], [-8.13, -4.46, 45.69], [-2.38, 0.53, 45.16], [-8.21, 2.05, 44.22], [-2.45, 7.31, 44.22], [-0.78, -0.3, 44.22], [-0.94, 8.0, 43.41], [-8.13, -4.46, 42.8], [-0.86, 6.48, 41.98], [-2.3, -1.27, 41.98], [-8.29, 3.85, 41.98], [-2.38, 0.53, 41.06], [-0.94, 8.0, 40.5], [-2.45, 2.05, 39.58], [-1.02, -0.17, 39.58], [-3.66, -0.3, 39.58], [-3.81, -1.96, 38.76], [-2.38, 0.53, 38.15], [-3.74, 1.49, 37.34], [-0.86, 1.22, 37.34], [-2.53, -1.13, 37.34], [-0.93, 8.0, 36.41], [-3.82, -1.97, 36.0], [-0.88, -0.34, 34.83], [-8.18, 2.32, 34.91], [-2.31, 7.21, 34.86], [-2.39, 0.58, 34.0], [-0.9, 7.94, 33.54], [-2.27, -1.05, 32.77], [-3.76, 1.17, 32.73], [-1.08, 1.43, 32.67], [-8.14, -4.45, 33.43], [-3.82, 3.02, 49.26], [-1.07, 4.55, 48.87], [-8.18, -2.61, 48.87], [-2.19, 2.14, 48.87], [-2.38, 5.51, 48.03], [-0.94, 3.02, 47.53], [-2.31, 3.96, 46.65], [-3.75, 6.23, 46.65], [-1.07, 6.35, 46.65], [-8.13, 0.53, 45.69], [-2.38, 5.51, 45.16], [-8.21, -2.93, 44.22], [-2.45, 2.32, 44.22], [-0.78, 4.68, 44.22], [-0.94, 3.02, 43.41], [-8.13, 0.53, 42.8], [-0.86, 1.49, 41.98], [-2.3, 3.72, 41.98], [-8.29, -1.13, 41.98], [-2.38, 5.51, 41.06], [-0.94, 3.02, 40.5], [-2.45, 7.04, 39.58], [-1.02, 4.82, 39.58], [-3.66, 4.68, 39.58], [-3.81, 3.02, 38.76], [-2.38, 5.51, 38.15], [-3.74, 6.48, 37.34], [-0.86, 6.21, 37.34], [-2.53, 3.85, 37.34], [-0.95, 3.02, 36.42], [-3.82, 3.03, 35.86], [-1.03, 4.53, 34.93], [-8.16, -2.78, 34.79], [-2.23, 2.18, 34.92], [-2.39, 5.47, 34.01], [-0.95, 3.09, 33.52], [-2.31, 3.96, 32.68], [-3.73, 6.2, 32.68], [-1.1, 6.34, 32.72], [-8.2, 0.73, 31.72], [-8.13, -4.46, 49.26], [-5.38, -2.93, 48.87], [-3.87, 4.86, 48.87], [-6.51, 4.64, 48.87], [-6.69, -1.96, 48.03], [-5.25, 5.51, 47.53], [-6.62, -3.51, 46.65], [-8.07, -1.25, 46.65], [-5.39, -1.13, 46.65], [-3.82, -1.96, 45.69], [-6.69, -1.96, 45.16], [-3.89, 4.54, 44.22], [-6.77, 4.82, 44.22], [-5.1, -2.79, 44.22], [-5.25, 5.51, 43.41], [-3.81, -1.96, 42.8], [-5.18, 3.98, 41.98], [-6.61, -3.76, 41.98], [-3.97, 6.34, 41.98], [-6.69, -1.96, 41.06], [-5.25, 5.51, 40.5], [-6.77, -0.44, 39.58], [-5.33, -2.66, 39.58], [-7.98, -2.79, 39.58], [-8.13, -4.46, 38.76], [-6.69, -1.96, 38.15], [-8.05, -1.0, 37.34], [-5.17, -1.27, 37.34], [-6.85, -3.63, 37.34], [-5.24, 5.51, 36.37], [-8.12, -4.45, 36.01], [-5.22, -2.82, 34.76], [-3.91, 4.82, 34.91], [-6.63, 4.73, 34.78], [-6.69, -1.92, 33.9], [-5.22, 5.44, 33.42], [-6.59, -3.56, 32.64], [-8.12, -1.13, 32.66], [-5.42, -1.07, 32.64], [-3.84, -1.96, 33.36], [-8.13, 0.53, 49.26], [-5.38, 2.05, 48.87], [-3.87, -0.12, 48.87], [-6.51, -0.35, 48.87], [-6.69, 3.02, 48.03], [-5.25, 0.53, 47.53], [-6.62, 1.47, 46.65], [-8.07, 3.73, 46.65], [-5.39, 3.86, 46.65], [-3.82, 3.02, 45.69], [-6.69, 3.02, 45.16], [-3.89, -0.44, 44.22], [-6.77, -0.17, 44.22], [-5.1, 2.19, 44.22], [-5.25, 0.53, 43.41], [-3.81, 3.02, 42.8], [-5.18, -1.0, 41.98], [-6.61, 1.22, 41.98], [-3.97, 1.36, 41.98], [-6.69, 3.02, 41.06], [-5.25, 0.53, 40.5], [-6.77, 4.54, 39.58], [-5.33, 2.32, 39.58], [-7.98, 2.19, 39.58], [-8.13, 0.53, 38.76], [-6.69, 3.02, 38.15], [-8.05, 3.98, 37.34], [-5.17, 3.72, 37.34], [-6.85, 1.36, 37.34], [-5.26, 0.52, 36.42], [-8.12, 0.52, 35.86], [-5.35, 2.05, 34.92], [-3.87, -0.3, 34.84], [-6.54, -0.33, 34.9], [-6.67, 2.97, 33.96], [-5.3, 0.56, 33.52], [-6.61, 1.48, 32.64], [-8.08, 3.71, 32.66], [-5.23, 3.79, 32.65], [-3.58, 2.79, 31.72]], "relaxed_positions_A": [[-5.75, 3.33, 6.74], [-5.75, 0.0, 8.5], [-2.88, 1.65, 8.49], [-5.76, 3.32, 10.24], [-2.88, 1.66, 11.92], [-5.75, 0.0, 13.63], [-5.75, 3.32, 13.63], [-2.88, 1.66, 15.34], [-5.75, 3.32, 17.01], [-5.75, 0.0, 18.72], [-2.88, 1.66, 18.72], [-5.75, 3.32, 20.42], [-2.88, 1.66, 22.09], [-5.75, 0.0, 23.8], [-5.75, 3.32, 23.8], [-2.88, 1.66, 25.51], [-5.38, 3.3, 27.36], [-5.36, -0.19, 29.87], [-2.86, 2.15, 29.13], [-6.53, 3.85, 30.48], [-8.63, -1.66, 6.74], [-8.63, 4.98, 8.5], [-5.76, 6.64, 8.49], [-0.0, 3.32, 10.24], [-5.75, -3.32, 11.92], [0.0, 0.0, 13.63], [-8.63, -1.66, 13.63], [-5.75, -3.32, 15.34], [-8.63, -1.66, 17.01], [0.0, 0.0, 18.72], [-5.75, -3.32, 18.72], [-8.63, -1.66, 20.42], [-5.75, -3.32, 22.09], [0.0, 0.0, 23.8], [-8.63, -1.66, 23.8], [-5.75, -3.32, 25.51], [-0.06, 3.7, 27.44], [-8.64, -4.99, 27.59], [-5.89, 6.53, 28.56], [-8.19, -2.54, 30.54], [-2.87, -1.66, 6.74], [-2.87, 4.98, 8.5], [-0.01, 6.64, 8.49], [-2.88, -1.66, 10.24], [-8.63, 1.66, 11.92], [-2.88, 4.98, 13.63], [-2.88, 8.31, 13.63], [-8.63, 1.66, 15.34], [-2.88, 8.31, 17.01], [-2.88, 4.98, 18.72], [-8.63, 1.66, 18.72], [-2.88, 8.31, 20.42], [-8.63, 1.66, 22.09], [-2.88, 4.98, 23.8], [-2.88, 8.31, 23.8], [-8.63, 1.66, 25.51], [-3.11, 7.82, 27.32], [-2.89, 5.61, 30.19], [-8.48, 1.61, 29.09], [-1.45, -0.45, 30.56], [-3.82, -1.97, 49.27], [-1.07, -0.44, 48.88], [-8.18, 2.37, 48.88], [-2.19, 7.13, 48.88], [-2.38, 0.53, 48.04], [-0.94, 8.0, 47.54], [-2.31, -1.02, 46.66], [-3.75, 1.24, 46.66], [-1.07, 1.36, 46.66], [-8.13, -4.46, 45.7], [-2.38, 0.53, 45.18], [-8.21, 2.05, 44.23], [-2.46, 7.31, 44.23], [-0.78, -0.3, 44.23], [-0.94, 8.0, 43.42], [-8.13, -4.46, 42.81], [-0.86, 6.48, 41.99], [-2.3, -1.27, 41.99], [-8.29, 3.85, 41.99], [-2.38, 0.53, 41.07], [-0.94, 8.0, 40.51], [-2.46, 2.05, 39.59], [-1.02, -0.17, 39.59], [-3.66, -0.3, 39.59], [-3.82, -1.97, 38.77], [-2.38, 0.53, 38.16], [-3.74, 1.49, 37.35], [-0.86, 1.22, 37.35], [-2.53, -1.14, 37.35], [-0.93, 8.01, 36.39], [-3.82, -1.97, 35.99], [-0.89, -0.34, 34.84], [-8.19, 2.33, 34.92], [-2.31, 7.21, 34.87], [-2.4, 0.58, 33.99], [-0.9, 7.95, 33.54], [-2.27, -1.05, 32.77], [-3.77, 1.19, 32.74], [-1.08, 1.42, 32.68], [-8.14, -4.46, 33.43], [-3.82, 3.02, 49.27], [-1.07, 4.55, 48.88], [-8.18, -2.62, 48.88], [-2.19, 2.14, 48.88], [-2.38, 5.51, 48.04], [-0.94, 3.02, 47.54], [-2.31, 3.96, 46.66], [-3.75, 6.22, 46.66], [-1.07, 6.35, 46.66], [-8.13, 0.53, 45.7], [-2.38, 5.51, 45.18], [-8.21, -2.93, 44.23], [-2.46, 2.32, 44.23], [-0.78, 4.68, 44.23], [-0.94, 3.02, 43.42], [-8.13, 0.53, 42.81], [-0.86, 1.49, 41.99], [-2.3, 3.71, 41.99], [-8.29, -1.14, 41.99], [-2.38, 5.51, 41.07], [-0.94, 3.02, 40.51], [-2.46, 7.04, 39.59], [-1.02, 4.81, 39.59], [-3.66, 4.68, 39.59], [-3.82, 3.02, 38.77], [-2.38, 5.51, 38.16], [-3.74, 6.48, 37.35], [-0.86, 6.21, 37.35], [-2.53, 3.85, 37.35], [-0.95, 3.02, 36.41], [-3.82, 3.02, 35.84], [-1.04, 4.53, 34.94], [-8.16, -2.78, 34.81], [-2.23, 2.17, 34.94], [-2.39, 5.47, 33.99], [-0.95, 3.09, 33.52], [-2.32, 3.95, 32.68], [-3.74, 6.19, 32.68], [-1.08, 6.34, 32.74], [-8.21, 0.75, 31.66], [-8.13, -4.46, 49.27], [-5.39, -2.93, 48.88], [-3.87, 4.86, 48.88], [-6.51, 4.64, 48.88], [-6.7, -1.96, 48.04], [-5.26, 5.51, 47.54], [-6.62, -3.51, 46.66], [-8.07, -1.25, 46.66], [-5.39, -1.13, 46.66], [-3.82, -1.96, 45.7], [-6.69, -1.96, 45.18], [-3.89, 4.54, 44.23], [-6.77, 4.81, 44.23], [-5.1, -2.79, 44.23], [-5.26, 5.51, 43.42], [-3.82, -1.97, 42.81], [-5.18, 3.98, 41.99], [-6.61, -3.76, 41.99], [-3.97, 6.34, 41.99], [-6.69, -1.97, 41.07], [-5.26, 5.51, 40.51], [-6.77, -0.44, 39.59], [-5.33, -2.66, 39.59], [-7.98, -2.79, 39.59], [-8.13, -4.46, 38.77], [-6.69, -1.97, 38.16], [-8.06, -1.0, 37.35], [-5.18, -1.27, 37.35], [-6.85, -3.63, 37.35], [-5.25, 5.52, 36.35], [-8.12, -4.45, 36.01], [-5.22, -2.82, 34.77], [-3.91, 4.82, 34.92], [-6.63, 4.73, 34.8], [-6.7, -1.92, 33.89], [-5.22, 5.44, 33.42], [-6.61, -3.55, 32.66], [-8.12, -1.13, 32.68], [-5.43, -1.07, 32.64], [-3.85, -1.96, 33.34], [-8.13, 0.53, 49.27], [-5.39, 2.05, 48.88], [-3.87, -0.12, 48.88], [-6.51, -0.35, 48.88], [-6.7, 3.02, 48.04], [-5.26, 0.53, 47.54], [-6.62, 1.47, 46.66], [-8.07, 3.73, 46.66], [-5.39, 3.86, 46.66], [-3.82, 3.02, 45.7], [-6.69, 3.02, 45.18], [-3.89, -0.44, 44.23], [-6.77, -0.17, 44.23], [-5.1, 2.19, 44.23], [-5.26, 0.53, 43.42], [-3.82, 3.02, 42.81], [-5.18, -1.0, 41.99], [-6.61, 1.22, 41.99], [-3.97, 1.36, 41.99], [-6.69, 3.02, 41.07], [-5.26, 0.53, 40.51], [-6.77, 4.54, 39.59], [-5.33, 2.32, 39.59], [-7.98, 2.19, 39.59], [-8.13, 0.53, 38.77], [-6.69, 3.02, 38.16], [-8.06, 3.98, 37.35], [-5.18, 3.71, 37.35], [-6.85, 1.36, 37.35], [-5.26, 0.52, 36.4], [-8.13, 0.52, 35.83], [-5.36, 2.04, 34.93], [-3.87, -0.29, 34.85], [-6.54, -0.34, 34.91], [-6.67, 2.97, 33.95], [-5.3, 0.56, 33.52], [-6.62, 1.48, 32.65], [-8.08, 3.71, 32.67], [-5.25, 3.78, 32.68], [-3.54, 2.76, 31.65]], "largest_force_eV_per_A": 0.03}, "notes_on_the_results": {"warnings": ["The joined cell has rearranged, moving an atom of K in K₃As by 1.9 Å and an atom of Mg in MgTiO₃ by 1.6 Å, and another search could end elsewhere."]}, "run_times": ["structure search with the learned potential PET-MAD and D3 (220 atoms): 638 s on 16 vCPUs (AMD EPYC).", "r²SCAN+rVV10 potentials and edges of a bulk crystal in our DFT code, 2 runs (8 to 10 atoms): 5 s each on 16 vCPUs (AMD EPYC).", "HSE06 band edges of a bulk crystal in our DFT code, 2 runs (8 to 10 atoms): 7 to 9 s each on 16 vCPUs (AMD EPYC).", "r²SCAN+rVV10 relaxation of a slab in our DFT code, 3 runs (60 to 220 atoms): 32 to 527 s each on 16 vCPUs (AMD EPYC, Intel Xeon).", "r²SCAN+rVV10 single point of a slab in our DFT code (220 atoms): 425 s on 60 vCPUs (Intel Xeon).", "r²SCAN+rVV10 single point of a slab in our DFT code, 2 runs (60 to 160 atoms): 158 to 265 s each on 16 vCPUs (AMD EPYC, Intel Xeon)."]}